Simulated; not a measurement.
{"material": "Pnma Ni₂Si(100) on I-42d CuInS₂(101)", "family": "metals on semiconductors and insulators", "design": {"substrate": "CuInS2", "film": "Ni2Si", "fit": 1}, "method": "One abrupt interface between two stoichiometric slabs in vacuum, at 0 K, with the film strained to the substrate. Indices are on the axes of each space group's standard setting. Each crystal was relaxed beforehand in r²SCAN+rVV10 in VASP. The learned potential PET-MAD ranked its faces and endings, and with D3 chose the arrangement, and but for magnetic metals and some other magnets set the film's thinning and inner displacements and each slab's far face, which DFT holds as they are. r²SCAN+rVV10 in our DFT code (PAW, 480 eV, dipole correction) relaxed up to 6 Å on each side of the interface, and the same atoms of each slab alone, for up to three pairs of endings. The values are those of the pair with the highest work of separation less the cost of its two cuts, which is the potential's less what the bare slabs gain in DFT. Band edges are those of the unstrained bulk crystals in HSE06, plus any spin–orbit shift from r²SCAN in VASP, lined up by the atoms' potentials in each slab's middle, and followed to the interface along any field there.", "check_against_measurements": {"summary": "The barriers were compared with published measurements on 249 pairs, whatever face was measured and with a pair's two barriers related by its measured gap, and were 0.45 eV off for electrons and 0.53 for holes (root mean square), with the largest misses on wide gaps. Their differences between two substrates under one metal beat predicting none, though for electrons only narrowly without the gaps of over 5 eV, but those between two metals on one substrate didn't: they were 0.44 eV off against 0.38, though 70% of those measured at 0.2 eV or more had the right sign. The works were compared with those of 62 pairs, mostly from liquid drops on ceramics or glass and then raised by 28% (the median by which the solid metals' calculated surface energies exceed their liquids' measured surface tensions), and were 0.76 J/m² too high on average, most of all on nitrides, SiC and diamond, and their differences were worse than predicting none (1.04 against 0.54 J/m²). The dipole is unchecked. Where two metals' barriers were calculated to differ by 0.65 eV or more, the measured difference was typically a third of that, so a ranking of metals is the calculation's, and may not hold in real contacts. The 25 electron barriers that were calculated at 0.6 eV or less, with 1.5 eV or more for holes, were 0.5 eV too low on average. About a fifth of the library was added after this comparison: most of its magnets, ordered alloys and semimetals, every crystal of over 24 atoms, and those with Pr, Nd or a noble gas. Eleven electron barriers with those metals, seven of them Cr's, were then 0.77 eV off, or 0.43 without Cr on BN, which was 2.2 eV too low. Three more were stopped unfinished.", "properties": {"electron barrier": {"bar": "missed, with an error in a change of substrate of 0.63 eV, against a bar of 0.40 and 1.31 for predicting no change", "least_change_taken_as_resolved": "0.65 eV"}, "hole barrier": {"bar": "missed, with an error in a change of substrate of 0.80 eV, against a bar of 0.40 and 1.71 for predicting no change", "least_change_taken_as_resolved": "0.8 eV"}}, "failed": {"a barrier's change between two metals on one substrate": "an error of 0.44 eV, against a bar of 0.40 and 0.38 for predicting no change", "work of separation": "an error in a change of 1.04 J/m², against a bar of 0.45 and 0.54 for predicting no change"}}, "known_limit": "Against measurements of liquid metals on crystals with a gap, this method's works of separation did worse than predicting no change. They are those of ideal, clean faces, and can be many times the measured ones, above all on diamond, SiC and nitrides. Our DFT code often warns that a k-mesh, which is shifted off Γ, lacks the crystal's symmetry. For 107 bulk crystals with that warning, the HSE06 gaps were within 0.1 eV of VASP's. Its effect on the slabs is untested.", "warnings": ["Nothing tests how far the two crystals would react in time, or whether this interface could be grown. Other faces, endings or oxygen contents can give very different values."], "caution": "Some of these results are doubtful; see the notes after them.", "substrate": {"formula": "CuInS2", "space_group": "I-42d", "lattice_lengths_A": [5.497, 5.497, 11.102], "face": "(101)", "cells_in_the_ending": 1, "outer_planes_before_relaxing": "S, In at 0.8 Å, S at 1.4 Å, In at 2.0 Å", "on_the_relaxed_bare_face": "each element's outermost atom lies at a depth of 0.0 Å for S, 1.3 Å for In and 3.1 Å for Cu", "hse06_gap_eV": 1.19, "r2scan_rvv10_gap_without_spin_orbit_coupling_eV": 0.36, "spin_orbit_coupling_included": true, "bare_ionisation_energy_eV": 5.98, "bare_electron_affinity_eV": 4.79}, "film": {"formula": "Ni2Si", "space_group": "Pnma", "lattice_lengths_A": [4.913, 3.698, 6.996], "face": "(100)", "cells_in_the_ending": 1, "outer_planes_before_relaxing": "Ni, Ni at 0.4 Å, NiSi at 1.1 Å, NiSi at 1.7 Å", "on_the_relaxed_bare_face": "each element's outermost atom lies at a depth of 0.0 Å for Ni and 0.7 Å for Si", "note": "The lattice lengths are the unstrained crystal's, and the bare levels the strained film's.", "bare_work_function_eV": 4.63}, "fit": "4 cells of Ni₂Si(100) on 3 of CuInS₂(101), with [001] along [11-1], in 102.2 Å² and 240 atoms; the film is strained by +1.9% and −3.1% in the plane and +1.1% along its normal", "values": {"electron_barrier_eV": 0.46, "hole_barrier_eV": 0.73, "work_of_separation_J_per_m2": 1.77, "shortest_distance_across_A": 2.19, "interface_dipole_eV": -0.62}, "standard_errors": {}, "definitions": {"electron_barrier_eV": "The substrate's conduction edge less the Fermi level.", "hole_barrier_eV": "The Fermi level less the substrate's valence edge.", "work_of_separation_J_per_m2": "The energy to part the interface into two relaxed slabs, with the film still strained.", "shortest_distance_across_A": "The shortest distance between an atom of the substrate and one of the film.", "interface_dipole_eV": "How far joining raises the film's levels against the substrate's, from where a common vacuum level puts them."}, "search": ["the learned potential PET-MAD, with D3's dispersion, relaxed 96 placings of 6 pairs of endings, and has a work of separation of 1.83 J/m² for this one", "CuInS₂ ends, before relaxing and in one cell of its face, in S, In at 0.8 Å, S at 1.4 Å, In at 2.0 Å", "Ni₂Si ends, before relaxing and in one cell of its face, in Ni, Ni at 0.4 Å, NiSi at 1.1 Å, NiSi at 1.7 Å"], "other_endings": ["in the same DFT with CuInS₂ ending in Cu, S at 0.6 Å, Cu at 1.2 Å, S at 1.7 Å, which ranks 0.29 J/m² behind: electron barrier 0.15 eV, hole barrier 1.04 eV, dipole −0.23 eV and work of separation 1.47 J/m², with a bare ionisation energy of 5.90 eV for CuInS₂ and Ni–S nearest across (its joined cell's furthest atom, of Cu, moved 1.33 Å; less sure, for charge in r²SCAN's own bands and a rearranged joined cell)", "in the same DFT with CuInS₂ ending in Cu, S at 0.6 Å, Cu at 1.2 Å, S at 1.7 Å and Ni₂Si ending in Ni, NiSi at 0.7 Å, NiSi at 1.3 Å, Ni at 2.0 Å, which ranks 0.31 J/m² behind: electron barrier 0.17 eV, hole barrier 1.02 eV, dipole −0.01 eV and work of separation 1.42 J/m², with a bare ionisation energy of 5.90 eV for CuInS₂, a bare work function of 4.86 eV for Ni₂Si and Ni–S nearest across (its joined cell's furthest atom, of Cu, moved 1.77 Å; less sure, for charge in r²SCAN's own bands, a rearranged joined cell and the start of a reaction or of mixing)"], "bonding": "shortest distance across 2.19 Å (Ni–S, the film's atom first); contacts within 1.17 times their covalent radii and 0.7 Å of both atoms' shortest: Ni–S 10.8 per nm² at 2.19–2.57 Å, Si–S 1.0 per nm² at 2.27 Å, Ni–In 8.8 per nm² at 2.49–2.87 Å", "structure": {"cell_A": [[-2.749, 6.194, 0.0], [-13.743, -6.194, 0.0], [0.0, 0.0, 50.4]], "symbols": "Cu S Cu S In S In S Cu S Cu S In S In S Cu S Cu S In S In S Cu S Cu S In S In S Cu S Cu S In S In S Cu S Cu S In S In S Cu S Cu S In S In S Cu S Cu S In S In S Cu S Cu S In S In S Cu S Cu S In S In S Cu S Cu S In S In S Cu S Cu S In S In S Cu S Cu S In S In S Cu S Cu S In S In S Cu S Cu S In S In S Ni Si Si Ni Ni Ni Ni Si Si Ni Ni Ni Ni Si Si Ni Ni Ni Ni Si Si Ni Ni Ni Ni Si Si Ni Ni Ni Ni Si Si Ni Ni Ni Ni Si Si Ni Ni Ni Ni Si Si Ni Ni Ni Ni Si Si Ni Ni Ni Ni Si Si Ni Ni Ni Ni Si Si Ni Ni Ni Ni Si Si Ni Ni Ni Ni Si Si Ni Ni Ni Ni Si Si Ni Ni Ni Ni Si Si Ni Ni Ni Ni Si Si Ni Ni Ni Ni Si Si Ni Ni Ni Ni Si Si Ni Ni Ni Ni Si Si Ni Ni Ni Ni Si Si Ni Ni Ni", "substrate_atoms": 120, "positions_from_the_learned_potential_A": [[-5.5, 0.66, 7.91], [-9.53, 2.06, 7.27], [-5.19, 3.42, 8.56], [-1.51, -0.63, 8.74], [-8.35, 1.44, 9.32], [-6.77, 3.24, 10.1], [-5.5, -1.04, 10.69], [-9.6, 0.86, 11.43], [-5.48, 2.63, 11.91], [-4.28, 4.49, 12.52], [-8.25, 0.14, 13.14], [-6.87, 1.93, 13.61], [-5.5, -2.34, 14.37], [-3.96, -0.49, 14.99], [-5.5, 1.36, 15.6], [-4.12, 3.29, 16.36], [-2.75, -1.12, 16.83], [-7.03, 0.73, 17.45], [-8.25, 2.58, 18.06], [-4.12, -1.83, 18.54], [-5.5, 0.1, 19.3], [-9.46, 1.95, 19.91], [-5.5, 3.8, 20.53], [-1.37, -0.47, 21.29], [-8.25, 1.32, 21.76], [-7.03, 3.17, 22.37], [-5.5, -1.17, 22.99], [-9.62, 0.61, 23.46], [-5.5, 2.54, 24.22], [-3.96, 4.39, 24.84], [-8.25, 0.05, 25.45], [-6.79, 1.9, 26.24], [-8.06, 3.79, 26.63], [-4.08, -0.67, 27.46], [-5.47, 1.11, 28.04], [-9.63, 3.05, 28.12], [-5.22, 4.78, 29.49], [-6.93, 0.99, 29.84], [-9.39, 1.65, 30.26], [-5.35, -1.69, 30.87], [-13.75, -5.53, 7.91], [-4.03, 2.06, 7.27], [-13.43, -2.77, 8.56], [-12.5, -0.63, 8.74], [-2.85, 1.44, 9.32], [-15.02, -2.96, 10.1], [-2.75, 5.15, 10.69], [-4.1, 0.86, 11.43], [-13.73, -3.57, 11.91], [-12.53, -1.71, 12.52], [-2.75, 0.14, 13.14], [-1.37, 1.93, 13.61], [-2.75, 3.85, 14.37], [-14.96, -0.49, 14.99], [-13.74, -4.83, 15.6], [-12.37, -2.91, 16.36], [-13.74, -1.12, 16.83], [-1.53, 0.73, 17.45], [-2.75, 2.58, 18.06], [-15.12, -1.83, 18.54], [-13.74, -6.1, 19.3], [-3.96, 1.95, 19.91], [-13.74, -2.39, 20.53], [-12.37, -0.47, 21.29], [-2.75, 1.32, 21.76], [-1.53, 3.17, 22.37], [-2.75, 5.02, 22.99], [-4.12, 0.61, 23.46], [-13.74, -3.66, 24.22], [-12.21, -1.81, 24.84], [-2.75, 0.05, 25.45], [-1.42, 2.01, 26.16], [-2.82, 3.73, 26.72], [-15.45, -0.49, 27.12], [-13.69, -4.73, 27.82], [-4.03, 2.87, 28.42], [-13.89, -0.91, 28.97], [-0.78, 0.63, 29.73], [-3.01, 1.58, 30.36], [-15.33, -1.77, 30.85], [-11.0, 0.66, 7.91], [-12.28, -4.14, 7.27], [-7.94, -2.77, 8.56], [-7.0, -0.63, 8.74], [-11.1, -4.75, 9.32], [-9.52, -2.96, 10.1], [-10.99, -1.04, 10.69], [-12.35, -5.34, 11.43], [-8.23, -3.57, 11.91], [-7.03, -1.71, 12.52], [-13.74, 0.14, 13.14], [-9.62, -4.27, 13.61], [-10.99, -2.34, 14.37], [-9.46, -0.49, 14.99], [-10.99, 1.36, 15.6], [-6.87, -2.91, 16.36], [-8.25, -1.12, 16.83], [-12.53, 0.73, 17.45], [-10.99, -3.61, 18.06], [-9.62, -1.83, 18.54], [-10.99, 0.1, 19.3], [-12.21, -4.24, 19.91], [-8.25, -2.39, 20.53], [-6.87, -0.47, 21.29], [-10.99, -4.88, 21.76], [-9.78, -3.02, 22.37], [-10.99, -1.17, 22.99], [-15.12, 0.61, 23.46], [-8.25, -3.66, 24.22], [-6.71, -1.81, 24.84], [-13.74, 0.05, 25.45], [-9.65, -4.21, 26.2], [-10.89, -2.34, 26.67], [-9.73, -0.5, 27.36], [-11.09, 1.29, 28.05], [-12.51, -2.83, 28.2], [-7.94, -1.18, 29.09], [-12.68, 1.07, 29.7], [-11.98, -3.27, 30.55], [-9.76, -1.67, 30.76], [-15.65, -1.52, 43.13], [-14.75, -3.58, 43.03], [-14.4, 0.29, 42.7], [-12.56, -3.85, 42.55], [-13.49, -1.74, 41.92], [-13.73, -5.86, 41.63], [-14.67, -3.75, 40.73], [-15.58, -1.69, 40.8], [-12.48, -4.02, 40.26], [-14.32, 0.11, 40.22], [-13.37, -2.02, 39.42], [-13.89, -5.5, 39.1], [-15.68, -1.46, 38.48], [-14.78, -3.5, 38.25], [-14.44, 0.37, 37.91], [-12.59, -3.79, 37.7], [-13.54, -1.62, 37.04], [-13.72, -5.9, 36.69], [-14.68, -3.75, 35.96], [-15.59, -1.7, 35.99], [-12.47, -4.04, 35.39], [-14.32, 0.11, 35.34], [-13.34, -2.05, 34.63], [-13.9, -5.48, 34.23], [-15.66, -1.43, 33.78], [-14.73, -3.49, 33.39], [-14.38, 0.31, 33.03], [-12.55, -3.86, 32.91], [-13.64, -1.72, 32.22], [-16.36, 0.02, 31.73], [-12.22, 0.03, 43.13], [-11.31, -2.03, 43.03], [-10.96, 1.84, 42.7], [-9.13, -2.3, 42.55], [-10.06, -0.19, 41.92], [-10.3, -4.31, 41.63], [-11.23, -2.2, 40.73], [-12.15, -0.14, 40.8], [-9.05, -2.48, 40.26], [-10.88, 1.66, 40.22], [-9.94, -0.48, 39.42], [-10.45, -3.95, 39.1], [-12.24, 0.09, 38.48], [-11.34, -1.96, 38.25], [-11.0, 1.92, 37.91], [-9.15, -2.24, 37.7], [-10.09, -0.06, 37.02], [-10.27, -4.38, 36.7], [-11.21, -2.22, 35.97], [-12.12, -0.16, 35.92], [-9.05, -2.49, 35.4], [-10.87, 1.64, 35.32], [-9.89, -0.52, 34.57], [-10.41, -3.99, 34.24], [-12.2, 0.01, 33.65], [-11.35, -2.01, 33.38], [-10.97, 1.86, 33.0], [-9.17, -2.28, 32.8], [-10.01, -0.02, 32.14], [-12.93, 1.57, 31.84], [-8.78, 1.58, 43.13], [-7.88, -0.48, 43.03], [-7.53, 3.39, 42.7], [-5.69, -0.75, 42.55], [-6.62, 1.36, 41.92], [-6.86, -2.76, 41.63], [-7.8, -0.65, 40.73], [-8.71, 1.41, 40.8], [-5.61, -0.93, 40.26], [-7.45, 3.21, 40.22], [-6.5, 1.07, 39.42], [-7.02, -2.4, 39.1], [-8.81, 1.63, 38.48], [-7.91, -0.41, 38.25], [-7.56, 3.46, 37.91], [-5.71, -0.69, 37.7], [-6.66, 1.51, 36.98], [-6.81, -2.83, 36.7], [-7.77, -0.64, 35.97], [-8.68, 1.41, 35.87], [-5.59, -0.95, 35.39], [-7.45, 3.2, 35.15], [-6.39, 1.04, 34.5], [-7.08, -2.42, 34.32], [-8.78, 1.62, 33.6], [-7.89, -0.44, 33.25], [-7.43, 3.29, 32.78], [-5.68, -0.8, 32.96], [-6.68, 1.27, 32.07], [-6.88, -2.75, 31.98], [-5.35, 3.12, 43.13], [-4.44, 1.07, 43.03], [-4.09, 4.93, 42.7], [-2.26, 0.79, 42.55], [-3.19, 2.9, 41.92], [-3.43, -1.22, 41.63], [-4.36, 0.9, 40.73], [-5.27, 2.96, 40.8], [-2.17, 0.62, 40.26], [-4.01, 4.76, 40.22], [-3.07, 2.62, 39.42], [-3.58, -0.85, 39.1], [-5.37, 3.18, 38.48], [-4.47, 1.14, 38.25], [-4.13, 5.01, 37.91], [-2.28, 0.86, 37.7], [-3.28, 3.02, 37.0], [-3.4, -1.35, 36.67], [-4.34, 0.86, 36.01], [-5.26, 2.91, 35.73], [-2.17, 0.61, 35.37], [-4.01, 4.76, 35.28], [-3.12, 2.55, 34.54], [-3.54, -0.84, 34.23], [-5.3, 3.15, 33.4], [-4.45, 1.11, 32.96], [-4.18, 5.06, 32.97], [-2.24, 0.93, 32.84], [-2.97, 3.29, 32.19], [-3.47, -0.99, 31.77]], "relaxed_positions_A": [[-5.5, 0.66, 7.91], [-9.53, 2.06, 7.27], [-5.19, 3.42, 8.56], [-1.51, -0.63, 8.74], [-8.35, 1.44, 9.32], [-6.77, 3.24, 10.1], [-5.5, -1.04, 10.69], [-9.6, 0.86, 11.43], [-5.48, 2.63, 11.91], [-4.28, 4.49, 12.52], [-8.25, 0.14, 13.14], [-6.87, 1.93, 13.61], [-5.5, -2.34, 14.37], [-3.96, -0.49, 14.99], [-5.5, 1.36, 15.6], [-4.12, 3.29, 16.36], [-2.75, -1.12, 16.83], [-7.03, 0.73, 17.45], [-8.25, 2.58, 18.06], [-4.12, -1.83, 18.54], [-5.5, 0.1, 19.3], [-9.46, 1.95, 19.91], [-5.5, 3.8, 20.53], [-1.37, -0.47, 21.29], [-8.25, 1.32, 21.76], [-7.03, 3.17, 22.37], [-5.5, -1.17, 22.99], [-9.62, 0.61, 23.46], [-5.5, 2.54, 24.22], [-3.96, 4.39, 24.84], [-8.25, 0.05, 25.45], [-6.8, 1.91, 26.23], [-8.08, 3.8, 26.63], [-4.1, -0.65, 27.46], [-5.49, 1.15, 28.01], [-9.64, 3.05, 28.13], [-5.24, 4.82, 29.48], [-6.93, 0.94, 29.85], [-9.39, 1.64, 30.27], [-5.22, -1.8, 30.74], [-13.75, -5.53, 7.91], [-4.03, 2.06, 7.27], [-13.43, -2.77, 8.56], [-12.5, -0.63, 8.74], [-2.85, 1.44, 9.32], [-15.02, -2.96, 10.1], [-2.75, 5.15, 10.69], [-4.1, 0.86, 11.43], [-13.73, -3.57, 11.91], [-12.53, -1.71, 12.52], [-2.75, 0.14, 13.14], [-1.37, 1.93, 13.61], [-2.75, 3.85, 14.37], [-14.96, -0.49, 14.99], [-13.74, -4.83, 15.6], [-12.37, -2.91, 16.36], [-13.74, -1.12, 16.83], [-1.53, 0.73, 17.45], [-2.75, 2.58, 18.06], [-15.12, -1.83, 18.54], [-13.74, -6.1, 19.3], [-3.96, 1.95, 19.91], [-13.74, -2.39, 20.53], [-12.37, -0.47, 21.29], [-2.75, 1.32, 21.76], [-1.53, 3.17, 22.37], [-2.75, 5.02, 22.99], [-4.12, 0.61, 23.46], [-13.74, -3.66, 24.22], [-12.21, -1.81, 24.84], [-2.75, 0.05, 25.45], [-1.44, 2.02, 26.17], [-2.84, 3.73, 26.74], [-15.43, -0.51, 27.15], [-13.71, -4.76, 27.8], [-4.05, 2.89, 28.46], [-13.85, -0.93, 28.98], [-0.81, 0.67, 29.74], [-3.08, 1.55, 30.4], [-15.33, -1.74, 30.86], [-11.0, 0.66, 7.91], [-12.28, -4.14, 7.27], [-7.94, -2.77, 8.56], [-7.0, -0.63, 8.74], [-11.1, -4.75, 9.32], [-9.52, -2.96, 10.1], [-10.99, -1.04, 10.69], [-12.35, -5.34, 11.43], [-8.23, -3.57, 11.91], [-7.03, -1.71, 12.52], [-13.74, 0.14, 13.14], [-9.62, -4.27, 13.61], [-10.99, -2.34, 14.37], [-9.46, -0.49, 14.99], [-10.99, 1.36, 15.6], [-6.87, -2.91, 16.36], [-8.25, -1.12, 16.83], [-12.53, 0.73, 17.45], [-10.99, -3.61, 18.06], [-9.62, -1.83, 18.54], [-10.99, 0.1, 19.3], [-12.21, -4.24, 19.91], [-8.25, -2.39, 20.53], [-6.87, -0.47, 21.29], [-10.99, -4.88, 21.76], [-9.78, -3.02, 22.37], [-10.99, -1.17, 22.99], [-15.12, 0.61, 23.46], [-8.25, -3.66, 24.22], [-6.71, -1.81, 24.84], [-13.74, 0.05, 25.45], [-9.65, -4.21, 26.2], [-10.88, -2.34, 26.65], [-9.72, -0.51, 27.37], [-11.09, 1.28, 28.01], [-12.51, -2.86, 28.18], [-7.99, -1.23, 29.15], [-12.66, 1.08, 29.69], [-12.07, -3.38, 30.54], [-9.89, -1.69, 30.73], [-15.63, -1.47, 43.23], [-14.72, -3.52, 43.13], [-14.37, 0.34, 42.81], [-12.54, -3.8, 42.66], [-13.47, -1.69, 42.03], [-13.71, -5.81, 41.74], [-14.64, -3.69, 40.84], [-15.56, -1.63, 40.91], [-12.46, -3.97, 40.37], [-14.29, 0.17, 40.32], [-13.35, -1.97, 39.53], [-13.86, -5.44, 39.21], [-15.65, -1.41, 38.58], [-14.75, -3.45, 38.36], [-14.41, 0.42, 38.01], [-12.56, -3.74, 37.8], [-13.52, -1.53, 37.09], [-13.66, -5.92, 36.75], [-14.64, -3.74, 36.08], [-15.54, -1.7, 35.98], [-12.43, -4.02, 35.5], [-14.28, 0.14, 35.35], [-13.3, -2.07, 34.66], [-13.89, -5.41, 34.27], [-15.65, -1.38, 33.79], [-14.73, -3.43, 33.37], [-14.36, 0.36, 33.06], [-12.53, -3.8, 32.95], [-13.62, -1.66, 32.22], [-16.32, 0.07, 31.76], [-12.19, 0.08, 43.23], [-11.29, -1.98, 43.13], [-10.94, 1.89, 42.81], [-9.1, -2.25, 42.66], [-10.03, -0.14, 42.03], [-10.27, -4.26, 41.74], [-11.21, -2.15, 40.84], [-12.12, -0.09, 40.91], [-9.02, -2.42, 40.37], [-10.86, 1.71, 40.32], [-9.91, -0.42, 39.53], [-10.43, -3.9, 39.21], [-12.22, 0.14, 38.58], [-11.32, -1.9, 38.36], [-10.97, 1.97, 38.01], [-9.12, -2.19, 37.8], [-10.07, 0.04, 37.06], [-10.2, -4.41, 36.74], [-11.17, -2.21, 36.09], [-12.07, -0.17, 35.87], [-9.0, -2.51, 35.56], [-10.83, 1.65, 35.28], [-9.77, -0.56, 34.59], [-10.38, -3.91, 34.27], [-12.18, 0.06, 33.63], [-11.33, -1.95, 33.41], [-10.95, 1.91, 32.97], [-9.18, -2.28, 32.73], [-10.04, -0.03, 32.15], [-12.92, 1.64, 31.84], [-8.76, 1.63, 43.23], [-7.85, -0.43, 43.13], [-7.5, 3.44, 42.81], [-5.67, -0.7, 42.66], [-6.6, 1.41, 42.03], [-6.84, -2.71, 41.74], [-7.77, -0.6, 40.84], [-8.68, 1.46, 40.91], [-5.58, -0.87, 40.37], [-7.42, 3.26, 40.32], [-6.48, 1.13, 39.53], [-6.99, -2.35, 39.21], [-8.78, 1.69, 38.58], [-7.88, -0.36, 38.36], [-7.54, 3.52, 38.01], [-5.69, -0.64, 37.8], [-6.68, 1.63, 37.0], [-6.71, -2.9, 36.72], [-7.72, -0.65, 36.12], [-8.6, 1.38, 35.71], [-5.55, -0.96, 35.49], [-7.42, 3.26, 34.97], [-6.38, 1.01, 34.54], [-7.14, -2.38, 34.32], [-8.75, 1.63, 33.47], [-7.85, -0.44, 33.12], [-7.37, 3.25, 32.62], [-5.6, -0.88, 33.12], [-6.55, 1.21, 32.08], [-6.85, -2.64, 31.96], [-5.32, 3.18, 43.23], [-4.42, 1.12, 43.13], [-4.07, 4.99, 42.81], [-2.23, 0.85, 42.66], [-3.16, 2.96, 42.03], [-3.4, -1.16, 41.74], [-4.34, 0.95, 40.84], [-5.25, 3.01, 40.91], [-2.15, 0.67, 40.37], [-3.99, 4.81, 40.32], [-3.04, 2.67, 39.53], [-3.55, -0.8, 39.21], [-5.35, 3.24, 38.58], [-4.45, 1.19, 38.36], [-4.1, 5.07, 38.01], [-2.25, 0.91, 37.8], [-3.3, 3.1, 37.06], [-3.35, -1.4, 36.7], [-4.33, 0.87, 36.13], [-5.23, 2.9, 35.65], [-2.13, 0.62, 35.52], [-3.96, 4.78, 35.29], [-3.09, 2.5, 34.59], [-3.45, -0.75, 34.28], [-5.28, 3.18, 33.37], [-4.41, 1.12, 33.01], [-4.15, 5.09, 32.99], [-2.18, 0.96, 32.84], [-2.97, 3.31, 32.21], [-3.49, -0.92, 31.81]], "largest_force_eV_per_A": 0.067}, "notes_on_the_results": {"warnings": ["The joined cell has rearranged, moving an atom of In in CuInS₂ by 1.4 Å, and another search could end elsewhere.", "The crystals have begun to react or mix, and the values include that. These atoms have lost at least half of their shortest bonds to their own crystal, and are bonded to the other: 1 S of CuInS₂ (from In to Ni)."]}, "run_times": ["structure search with the learned potential PET-MAD and D3 (240 atoms): 909 s on 16 vCPUs (AMD EPYC).", "r²SCAN+rVV10 potentials and edges of a bulk crystal in our DFT code (8 atoms): 5 s on 16 vCPUs (AMD EPYC).", "HSE06 band edges of a bulk crystal in our DFT code (8 atoms): 9 s on 16 vCPUs (AMD EPYC).", "r²SCAN+rVV10 relaxation of a slab in our DFT code, 7 runs (120 to 240 atoms): 235 to 4,039 s each on 16 vCPUs (Intel Xeon).", "r²SCAN+rVV10 single point of a slab in our DFT code, 3 runs (240 atoms): 355 to 965 s each on 60 vCPUs (AMD EPYC, Intel Xeon).", "r²SCAN+rVV10 single point of a slab in our DFT code, 4 runs (120 atoms): 209 to 334 s each on 16 vCPUs (Intel Xeon)."]}